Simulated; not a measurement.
{"series": "Ordered monolayers: R–COOH → RCOO* + ½ H₂; bare WC(0001), ending in W; 3.42 molecules per nm²", "what_changes": "the tail", "about": "These values are gathered from the members' own records, and the series may have further members that aren't given here. A pair of members is compared in the methods that have both. The methods disagree on it if two put it in opposite orders, each by more than any stated margin, and it's otherwise too close to tell if one is within that margin. Signs are counted likewise. A percentage is null where the mean size is within the margin. Agreement between methods doesn't show that they're right.", "quantities": [{"quantity": "the energy of the equation, per molecule, in eV", "methods_and_checks": ["Plane-wave PAW DFT in VASP 6.6.1, at 0 K with no vibrations. rev-vdW-DF2 relaxed the structures, and r²SCAN+rVV10, optB88-vdW and BEEF-vdW are single points on those. These calculations missed our marks against measured monolayers, as their changes of work function are off by 69 to 87%, mostly too negative, and their energies are unchecked. A second, harder search of 55 random layers found a packing over 0.1 eV lower for 3 of them, by up to 0.3 eV (16%). It moved their changes of work function, which depend strongly on the packing, by about 0.14 eV (12%) on average, and by up to 1.6 eV."], "members": [{"member": "R = phenyl", "note": "A carboxylate has bent over, and binds through its carbon too. Its dipole is unlike the upright form's. A ring has leant over, and binds the metal through its own carbons, so its values are unlike an upright layer's, which in BEEF-vdW is often the lower.", "rev-vdW-DF2": -3.13, "r²SCAN+rVV10": -3.2, "optB88-vdW": -3.11, "BEEF-vdW": -2.19}, {"member": "R = 1H,1H,2H,2H-perfluorodecyl", "note": "A carboxylate has bent over, and binds through its carbon too, with two single C–O bonds. Its dipole is unlike the upright form's.", "rev-vdW-DF2": -2.48, "r²SCAN+rVV10": -2.67, "optB88-vdW": -2.98, "BEEF-vdW": -2.03}], "agreement": {"margin": 0.1, "all methods": {"on_each_member's_sign": {"agree": 2, "disagree": 0}, "on_each_pair's_order": {"agree": 1, "disagree": 0}}, "r²SCAN+rVV10 against rev-vdW-DF2": {"on_each_member's_sign": {"agree": 2, "disagree": 0}, "on_each_pair's_order": {"agree": 1, "disagree": 0}, "mean_difference": -0.13, "mean_absolute_difference_as_percent_of_the_mean_size": 4.6, "mean_absolute_difference_in_changes_between_members_as_percent_of_their_mean_size": 18.5}, "optB88-vdW against rev-vdW-DF2": {"on_each_member's_sign": {"agree": 2, "disagree": 0}, "on_each_pair's_order": {"agree": 1, "disagree": 0}, "mean_difference": -0.24, "mean_absolute_difference_as_percent_of_the_mean_size": 9.3, "mean_absolute_difference_in_changes_between_members_as_percent_of_their_mean_size": 80.0}, "BEEF-vdW against rev-vdW-DF2": {"on_each_member's_sign": {"agree": 2, "disagree": 0}, "on_each_pair's_order": {"agree": 1, "disagree": 0}, "mean_difference": 0.695, "mean_absolute_difference_as_percent_of_the_mean_size": 24.8, "mean_absolute_difference_in_changes_between_members_as_percent_of_their_mean_size": 75.4}}}, {"quantity": "the change of work function, in eV", "methods_and_checks": ["Plane-wave PAW DFT in VASP 6.6.1, at 0 K with no vibrations. rev-vdW-DF2 relaxed the structures, and r²SCAN+rVV10, optB88-vdW and BEEF-vdW are single points on those. These calculations missed our marks against measured monolayers, as their changes of work function are off by 69 to 87%, mostly too negative, and their energies are unchecked. A second, harder search of 55 random layers found a packing over 0.1 eV lower for 3 of them, by up to 0.3 eV (16%). It moved their changes of work function, which depend strongly on the packing, by about 0.14 eV (12%) on average, and by up to 1.6 eV."], "members": [{"member": "R = phenyl", "note": "A carboxylate has bent over, and binds through its carbon too. Its dipole is unlike the upright form's. A ring has leant over, and binds the metal through its own carbons, so its values are unlike an upright layer's, which in BEEF-vdW is often the lower.", "rev-vdW-DF2": -1.16, "r²SCAN+rVV10": -1.37, "optB88-vdW": -1.12, "BEEF-vdW": -1.07}, {"member": "R = 1H,1H,2H,2H-perfluorodecyl", "note": "A carboxylate has bent over, and binds through its carbon too, with two single C–O bonds. Its dipole is unlike the upright form's.", "rev-vdW-DF2": 0.36, "r²SCAN+rVV10": 0.23, "optB88-vdW": 0.44, "BEEF-vdW": 0.5}], "agreement": {"margin": 0.3, "all methods": {"on_each_member's_sign": {"agree": 1, "disagree": 0, "too_close_to_tell": 1}, "on_each_pair's_order": {"agree": 1, "disagree": 0}}, "r²SCAN+rVV10 against rev-vdW-DF2": {"on_each_member's_sign": {"agree": 1, "disagree": 0, "too_close_to_tell": 1}, "on_each_pair's_order": {"agree": 1, "disagree": 0}, "mean_difference": -0.17, "mean_absolute_difference_as_percent_of_the_mean_size": 22.4, "mean_absolute_difference_in_changes_between_members_as_percent_of_their_mean_size": 5.3}, "optB88-vdW against rev-vdW-DF2": {"on_each_member's_sign": {"agree": 2, "disagree": 0}, "on_each_pair's_order": {"agree": 1, "disagree": 0}, "mean_difference": 0.06, "mean_absolute_difference_as_percent_of_the_mean_size": 7.9, "mean_absolute_difference_in_changes_between_members_as_percent_of_their_mean_size": 2.6}, "BEEF-vdW against rev-vdW-DF2": {"on_each_member's_sign": {"agree": 2, "disagree": 0}, "on_each_pair's_order": {"agree": 1, "disagree": 0}, "mean_difference": 0.115, "mean_absolute_difference_as_percent_of_the_mean_size": 15.1, "mean_absolute_difference_in_changes_between_members_as_percent_of_their_mean_size": 3.3}}}]}